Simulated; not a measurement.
{"series": "Ordered monolayers: R–OH → RO* + ½ H₂; bare Pt(111); 5.00 molecules per nm²", "what_changes": "the tail", "about": "These values are gathered from the members' own records, and the series may have further members that aren't given here. A pair of members is compared in the methods that have both. The methods disagree on it if two put it in opposite orders, each by more than any stated margin, and it's otherwise too close to tell if one is within that margin. Signs are counted likewise. A percentage is null where the mean size is within the margin. Agreement between methods doesn't show that they're right.", "quantities": [{"quantity": "the energy of the equation, per molecule, in eV", "methods_and_checks": ["Plane-wave PAW DFT in VASP 6.6.1, at 0 K with no vibrations. rev-vdW-DF2 relaxed the structures, and r²SCAN+rVV10, optB88-vdW and BEEF-vdW are single points on those. These calculations missed our marks against measured monolayers, as their changes of work function are off by 69 to 87%, mostly too negative, and their energies are unchecked. A second, harder search of 55 random layers found a packing over 0.1 eV lower for 3 of them, by up to 0.3 eV (16%). It moved their changes of work function, which depend strongly on the packing, by about 0.14 eV (12%) on average, and by up to 1.6 eV."], "members": [{"member": "R = butyl", "rev-vdW-DF2": 0.09, "r²SCAN+rVV10": 0.02, "optB88-vdW": -0.05, "BEEF-vdW": 0.48}, {"member": "R = phenyl", "note": "This layer is overcrowded: in rev-vdW-DF2 that of 3.75 per nm², at -0.69 eV a molecule, is lower even per area.", "rev-vdW-DF2": -0.04, "r²SCAN+rVV10": -0.16, "optB88-vdW": -0.18, "BEEF-vdW": 0.53}, {"member": "R = octyl", "rev-vdW-DF2": -0.22, "r²SCAN+rVV10": -0.3, "optB88-vdW": -0.51, "BEEF-vdW": 0.28}, {"member": "R = dodecyl", "rev-vdW-DF2": -0.54, "r²SCAN+rVV10": -0.64, "optB88-vdW": -0.97, "BEEF-vdW": 0.1}, {"member": "R = octadecyl", "rev-vdW-DF2": -1.02, "r²SCAN+rVV10": -1.13, "optB88-vdW": -1.66, "BEEF-vdW": -0.21}], "agreement": {"margin": 0.1, "all methods": {"on_each_member's_sign": {"agree": 1, "disagree": 2, "too_close_to_tell": 2}, "on_each_pair's_order": {"agree": 9, "disagree": 0, "too_close_to_tell": 1}}, "r²SCAN+rVV10 against rev-vdW-DF2": {"on_each_member's_sign": {"agree": 3, "disagree": 0, "too_close_to_tell": 2}, "on_each_pair's_order": {"agree": 10, "disagree": 0}, "mean_difference": -0.096, "mean_absolute_difference_as_percent_of_the_mean_size": 25.1, "mean_absolute_difference_in_changes_between_members_as_percent_of_their_mean_size": 4.8}, "optB88-vdW against rev-vdW-DF2": {"on_each_member's_sign": {"agree": 3, "disagree": 0, "too_close_to_tell": 2}, "on_each_pair's_order": {"agree": 10, "disagree": 0}, "mean_difference": -0.328, "mean_absolute_difference_as_percent_of_the_mean_size": 85.9, "mean_absolute_difference_in_changes_between_members_as_percent_of_their_mean_size": 47.4}, "BEEF-vdW against rev-vdW-DF2": {"on_each_member's_sign": {"agree": 1, "disagree": 1, "too_close_to_tell": 3}, "on_each_pair's_order": {"agree": 9, "disagree": 0, "too_close_to_tell": 1}, "mean_difference": 0.582, "mean_absolute_difference_as_percent_of_the_mean_size": 152.4, "mean_absolute_difference_in_changes_between_members_as_percent_of_their_mean_size": 36.0}}}, {"quantity": "the change of work function, in eV", "methods_and_checks": ["Plane-wave PAW DFT in VASP 6.6.1, at 0 K with no vibrations. rev-vdW-DF2 relaxed the structures, and r²SCAN+rVV10, optB88-vdW and BEEF-vdW are single points on those. These calculations missed our marks against measured monolayers, as their changes of work function are off by 69 to 87%, mostly too negative, and their energies are unchecked. A second, harder search of 55 random layers found a packing over 0.1 eV lower for 3 of them, by up to 0.3 eV (16%). It moved their changes of work function, which depend strongly on the packing, by about 0.14 eV (12%) on average, and by up to 1.6 eV."], "members": [{"member": "R = butyl", "rev-vdW-DF2": -1.31, "r²SCAN+rVV10": -1.23, "optB88-vdW": -1.26, "BEEF-vdW": -1.08}, {"member": "R = phenyl", "note": "This layer is overcrowded: in rev-vdW-DF2 that of 3.75 per nm², at -0.69 eV a molecule, is lower even per area.", "rev-vdW-DF2": -1.7, "r²SCAN+rVV10": -1.64, "optB88-vdW": -1.65, "BEEF-vdW": -1.52}, {"member": "R = octyl", "rev-vdW-DF2": -1.31, "r²SCAN+rVV10": -1.22, "optB88-vdW": -1.22, "BEEF-vdW": -1.08}, {"member": "R = dodecyl", "rev-vdW-DF2": -1.34, "r²SCAN+rVV10": -1.25, "optB88-vdW": -1.26, "BEEF-vdW": -1.1}, {"member": "R = octadecyl", "rev-vdW-DF2": -1.34, "r²SCAN+rVV10": -1.26, "optB88-vdW": -1.26, "BEEF-vdW": -1.12}], "agreement": {"margin": 0.3, "all methods": {"on_each_member's_sign": {"agree": 5, "disagree": 0}, "on_each_pair's_order": {"agree": 4, "disagree": 0, "too_close_to_tell": 6}}, "r²SCAN+rVV10 against rev-vdW-DF2": {"on_each_member's_sign": {"agree": 5, "disagree": 0}, "on_each_pair's_order": {"agree": 4, "disagree": 0, "too_close_to_tell": 6}, "mean_difference": 0.08, "mean_absolute_difference_as_percent_of_the_mean_size": 5.7, "mean_absolute_difference_in_changes_between_members_as_percent_of_their_mean_size": null}, "optB88-vdW against rev-vdW-DF2": {"on_each_member's_sign": {"agree": 5, "disagree": 0}, "on_each_pair's_order": {"agree": 4, "disagree": 0, "too_close_to_tell": 6}, "mean_difference": 0.07, "mean_absolute_difference_as_percent_of_the_mean_size": 5.0, "mean_absolute_difference_in_changes_between_members_as_percent_of_their_mean_size": null}, "BEEF-vdW against rev-vdW-DF2": {"on_each_member's_sign": {"agree": 5, "disagree": 0}, "on_each_pair's_order": {"agree": 4, "disagree": 0, "too_close_to_tell": 6}, "mean_difference": 0.22, "mean_absolute_difference_as_percent_of_the_mean_size": 15.7, "mean_absolute_difference_in_changes_between_members_as_percent_of_their_mean_size": null}}}]}